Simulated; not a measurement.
{"what": "One Cl atom of 25 eV hits bare W(110), along the normal, as an ion from a plasma would", "aimed_at": "a point 0.1 Å from the highest W atom", "series": "Other records change one of the energy, the projectile, the angle, the aim and the surface.", "method": "Born–Oppenheimer dynamics on r²SCAN forces from plane-wave PAW DFT in VASP, at a cutoff of 400 eV, with the PAW files W_sv_GW and Cl_h, the Γ point, Gaussian smearing of 0.2 eV and no dipole correction. Our script moved the atoms by velocity Verlet, with a varying time step. The slab was relaxed in r²SCAN, to forces of 0.03 eV/Å, and starts at rest, with no thermal or zero-point motion. The Cl arrives as a neutral atom with 25 eV far from the surface, and stands for an ion that has been neutralised on its way in. It starts 1.0 Å beyond a bond's length, without spin, which the metal would soon quench, and at the speed that gives the total energy of the spin-polarised atom far away. The atoms at the slab's back are on weak springs, with friction and a mass of at least 16 daltons, so that they take up the shock as a deep solid would. Atoms over 5.4 Å to the side of the first contact have a weaker friction, which takes up what would have spread sideways, unless the projectile has touched them or they're off their sites. Spin-polarised states are tried as atoms come loose, but only for H and for those with two or more unpaired electrons when free, and not always for fast ones, which can be taken out from 1 Å beyond a bond's length. If a trial's state is lower, and the atom or group that gains the moment is loose, that gets the difference back as motion, having been pulled back by too high a state. Otherwise the difference is lost. Whatever comes clear of the slab is taken out of the cell, and its energy is corrected for the rest of its way by calculating it and the slab apart. The run ends 60 fs after the last atom had 1 eV or was on its way out, or at a limit of time or steps. It goes on for up to 510 fs after the hardest collision while a halogen, or a projectile heavier than He, is driven in and most of the energy is potential, since it may then rebound. If a bond has changed, an atom other than H is over 2 Å from its place, or the slab has gained or lost an atom, it's then relaxed with its back held, which is a sudden quench.", "surface": "The slab was cut from the bulk crystal, with 5 atomic layers. The lowest 2 are held at the bulk's places. For this impact it was repeated sideways, to 2.17 times the area. The cell is W₁₃₀, over 184 Å², and 8.9 Å thick. Here only 26 atoms count as its back, and the rest are free.", "known_errors": "This is one trajectory, and no yield or mean. The first collision changes smoothly with the aim and the energy, but what leaves and what damage stays can change wholly with a shift of a few tenths of an Å, as a real surface's vibrations would bring. The surface is undamaged, where one under a plasma is soon disordered. The electrons stay in their ground state, so an ion's neutralisation energy and any heating of the electrons are left out. The usual cells' sizes and frictions were tested with the learned potential NEP89 and a ZBL repulsion, on 780 impacts of Ar at 25 to 75 eV on 13 surfaces, against cells of about 800 to 1,500 atoms, which for the amorphous ones were wider but no deeper. The projectile's fate was the same in 97%, and the energy that it kept differed by a mean 0.4% of the impact's. Where either cell lost an atom off its top, both lost as many in about 70%. The counts of broken bonds differed by 28% of their mean. This sort of impact hasn't been checked against measurements.", "depths": "Depths count down from the host's top, which is the highest atom of its own elements in the slab at rest, outside any loose molecule, and are negative above that. Bonds are judged by distance.", "first_atoms_near_the_line_of_flight_in_r²SCAN": [{"atom": "W", "depth_Å": 0.0, "off_the_line_by_Å": 0.1, "bonded_to": "10 W", "its_shortest_bond_Å": 2.67, "Bader_charge_e": -0.06}, {"atom": "W", "depth_Å": 2.15, "off_the_line_by_Å": 1.48, "bonded_to": "14 W", "its_shortest_bond_Å": 2.67, "Bader_charge_e": 0.05}, {"atom": "W", "depth_Å": 2.15, "off_the_line_by_Å": 1.68, "bonded_to": "14 W", "its_shortest_bond_Å": 2.67, "Bader_charge_e": 0.05}, {"atom": "W", "depth_Å": 4.4, "off_the_line_by_Å": 0.1, "bonded_to": "14 W", "its_shortest_bond_Å": 2.74, "Bader_charge_e": 0.01}], "outcome_in_r²SCAN": "The Cl is reflected, and keeps 12.42 eV (49.7% of its energy). Nothing else leaves within 312 fs. No bond is left broken or new.", "the_trajectory_in_r²SCAN": {"fs": 312, "steps": 95, "the_projectile's_greatest_depth_Å": -1.39, "its_closest_approaches_Å": {"W": 1.42}, "what_came_clear": [{"what": "Cl", "through": "the top", "clear_after_fs": 41, "kinetic_energy_far_away_eV": 12.42, "degrees_from_the_normal": 13, "turned_by_degrees": 167, "cost_of_the_rest_of_its_way_when_taken_out_eV": 1.99}], "greatest_kinetic_energy_of_one_of_the_slab's_atoms_eV": {"W": {"in_the_trajectory": 12.0, "from_a_head-on_collision_of_two_free_atoms": 13.55}}, "where_the_energy_is_at_the_end_eV": {"the_motion_of_all_that_left": 12.42, "the_motion_of_all_that_stayed": 4.84, "potential_energy": 5.36, "taken_up_by_friction": 2.36, "lost_by_the_total's_error": 0.01}, "some_steps": {"columns": ["fs", "the projectile's depth, Å", "its kinetic energy, eV", "its nearest atom, Å", "the slab's kinetic energy, eV", "the potential energy, eV"], "rows": [[0.7, -3.56, 26.63, "W 3.56", 0.0, -1.64], [5.9, -2.93, 27.65, "W 2.93", 0.0, -2.67], [11.0, -2.3, 28.3, "W 2.30", 0.01, -3.35], [16.3, -1.67, 19.91, "W 1.67", 0.04, 4.95], [20.4, -1.39, 0.85, "W 1.42", 2.78, 21.59], [27.4, -1.74, 13.92, "W 1.98", 11.99, -0.93], [34.3, -2.36, 15.21, "W 2.86", 11.06, -1.24], [41.3, -2.98, 14.41, "W 3.71", 8.69, 1.93], [83.8, null, null, null, 4.86, 7.7], [293.8, null, null, null, 4.55, 5.97]]}}, "the_hardest_collision": {"about": "The step with the greatest force on the projectile, before anything had left. Its potential energy counts from the slab at rest and the projectile far away, and is a single point in each method on r²SCAN's structures. ", "fs": 20.4, "depth_Å": -1.39, "nearest_atom": "W", "distance_Å": 1.42, "r²SCAN_force_eV_per_Å": 103.2, "the_projectile's_kinetic_energy_eV": 0.85, "potential_energy_eV": {"r²SCAN": 21.59, "r²SCAN+rVV10": 21.39, "PBEsol": 20.79, "RPBE": 22.4}, "the_methods'_spread": "1.61 eV, which is 6% of the impact's energy"}, "starting_structure": {"about": "36 atoms at and beneath the first contact, relaxed in r²SCAN. All places are in Cartesian Å, with x and y from the aim, and z from the host's top. The line of flight crosses x = y = 0 at z = 0.00.", "cell": [[8.579, -10.784, 0.0], [13.821, 4.044, 0.0], [0.0, 0.0, 22.9]], "atoms": ["W -0.09 -0.03 0.00", "W 2.29 -1.38 0.00", "W 0.38 2.66 0.00", "W -0.57 -2.73 0.00", "W -2.48 1.31 0.00", "W 2.77 1.31 0.00", "W -2.95 -1.38 0.00", "W 1.81 -4.08 0.00", "W -2.00 4.01 0.00", "W 5.15 -0.03 0.00", "W 3.24 4.01 0.00", "W -3.43 -4.08 0.00", "W -5.34 -0.03 0.00", "W 4.67 -2.73 0.00", "W 0.86 5.36 0.00", "W 1.34 0.64 -2.15", "W -1.52 -0.71 -2.15", "W 0.86 -2.06 -2.15", "W -1.05 1.99 -2.15", "W 3.72 -0.71 -2.15", "W 1.81 3.34 -2.15", "W -2.00 -3.40 -2.15", "W -3.91 0.64 -2.15", "W 4.20 1.99 -2.15", "W 3.24 -3.40 -2.15", "W -0.57 4.68 -2.15", "W 0.38 -4.75 -2.15", "W -3.43 3.34 -2.15", "W -4.38 -2.06 -2.15", "W -0.09 -0.03 -4.40", "W 2.29 -1.38 -4.40", "W 0.38 2.66 -4.40", "W -0.57 -2.73 -4.40", "W -2.48 1.31 -4.40", "W 2.77 1.31 -4.40", "W -2.95 -1.38 -4.40"]}, "run_times": ["r²SCAN relaxation in VASP, 2 runs (130 atoms): 6,508 to 8,967 s each on 32 vCPUs (AMD EPYC).", "single points of a free atom or molecule in VASP, in several spin states (r²SCAN) (1 atoms): 28 s on 16 vCPUs (AMD EPYC).", "a leg of a r²SCAN trajectory in VASP, 2 runs (131 atoms): 6,680 to 12,141 s each on 32 vCPUs (AMD EPYC, Intel Xeon).", "single points in VASP (r²SCAN, r²SCAN+rVV10, PBEsol, RPBE), 2 runs (130 to 131 atoms): 1,585 to 1,777 s each on 32 vCPUs (Intel Xeon).", "single points of a free atom or molecule in VASP, in several spin states (r²SCAN, r²SCAN+rVV10, PBEsol, RPBE) (1 atoms): 68 s on 16 vCPUs (AMD EPYC).", "r²SCAN single point in VASP, with Bader's charges by critic2 (130 atoms): 938 s on 32 vCPUs (AMD EPYC)."]}